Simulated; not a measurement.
{"material": "F-43m InP(100) on Fm-3m AgCl(100)", "family": "junctions of semiconductors and insulators", "design": {"substrate": "AgCl", "film": "InP", "fit": 1}, "method": "One abrupt interface between two stoichiometric slabs in vacuum, at 0 K, with the film strained to the substrate. Indices are on the axes of each space group's standard setting. Each crystal was relaxed beforehand in r²SCAN+rVV10 in VASP. The learned potential PET-MAD ranked its faces and endings, and with D3 chose the arrangement, and but for magnetic metals and some other magnets set the film's thinning and inner displacements and each slab's far face, which DFT holds as they are. r²SCAN+rVV10 in our DFT code (PAW, 480 eV, dipole correction) relaxed up to 6 Å on each side of the interface, and the same atoms of each slab alone, for up to three pairs of endings. The values are those of the pair with the highest work of separation less the cost of its two cuts, which is the potential's. A further search with PET-MAD and D3 then tried the pairs of endings for which the first had kept no abrupt placing, and kept the lowest abrupt one or, failing that, the lowest that reacts. Its best pair of endings was relaxed in the same way, with its next if that was within 0.5 J/m², unless the potential put them over 1.5 J/m² behind the first search's best. They're ranked against single points of the first search's leading pair on that build, whose relaxed bare substrate they use where they share it. In that ranking the cuts' costs are from the bare slabs' DFT energies, with the potential's allowance for one face of a slab having relaxed more than the other. Any lead of under 0.4 J/m² then counts as a tie. Band edges are those of the unstrained bulk crystals in HSE06, plus any spin–orbit shift, lined up by the atoms' potentials in each slab's middle, and followed to the interface along any field there. The spin–orbit shifts of AgCl and InP are from r²SCAN in VASP.", "check_against_measurements": {"summary": "The valence offsets were compared with published measurements on 103 pairs, whatever face was measured, and the conduction offsets on 40, many of them derived from measured gaps. They were 0.91 and 0.93 eV off (root mean square). Half of the valence offsets were within 0.38 eV, but 19 missed by over 1 eV, and the worst by 3.9 eV. Sorted afterwards, those with a face that is said to be made neutral by a partly filled plane, or with a warning of a field, did no better than predicting no change, and those with a gap of over 6 eV were about 1.2 eV off. The work and the dipole are unchecked. About a fifth of the library was added after this comparison: most of its magnets, ordered alloys and semimetals, every crystal of over 24 atoms, and those with Pr, Nd or a noble gas.", "properties": {"valence offset": {"bar": "missed, with a mean error in a change of 0.92 eV, against a bar of 0.35 and 1.76 for predicting no change", "least_change_taken_as_resolved": "0.95 eV"}, "conduction offset": {"bar": "missed, with a mean error in a change of 0.70 eV, against a bar of 0.35 and 1.42 for predicting no change", "least_change_taken_as_resolved": "0.95 eV"}}}, "known_limit": "Our DFT code often warns that a k-mesh, which is shifted off Γ, lacks the crystal's symmetry. For 107 bulk crystals with that warning, the HSE06 gaps were within 0.1 eV of VASP's. Its effect on the slabs is untested.", "warnings": ["Nothing tests how far the two crystals would react in time, or whether this interface could be grown. Other faces, endings or oxygen contents can give very different values."], "caution": "Some of these results are doubtful; see the notes after them.", "substrate": {"formula": "AgCl", "space_group": "Fm-3m", "lattice_lengths_A": [5.502, 5.502, 5.502], "face": "(100)", "cells_in_the_ending": 1, "outer_planes_before_relaxing": "AgCl, AgCl at 2.8 Å", "on_the_relaxed_bare_face": "each element's outermost atom lies at a depth of 0.0 Å for Cl and 0.4 Å for Ag", "hse06_gap_eV": 2.36, "r2scan_rvv10_gap_without_spin_orbit_coupling_eV": 1.42, "spin_orbit_coupling_included": true, "bare_ionisation_energy_eV": 6.32, "bare_electron_affinity_eV": 3.97}, "film": {"formula": "InP", "space_group": "F-43m", "lattice_lengths_A": [5.886, 5.886, 5.886], "face": "(100)", "cells_in_the_ending": 2, "outer_planes_before_relaxing": "In, P₂ at 1.5 Å, In₂ at 2.9 Å", "on_the_relaxed_bare_face": "each element's outermost atom lies at a depth of 0.0 Å for In and 0.2 Å for P", "note": "The lattice lengths are the unstrained crystal's, and the bare levels the strained film's.", "hse06_gap_eV": 1.38, "r2scan_rvv10_gap_without_spin_orbit_coupling_eV": 1.06, "spin_orbit_coupling_included": true, "bare_ionisation_energy_eV": null, "bare_electron_affinity_eV": null}, "fit": "4 cells of InP(100) on 5 of AgCl(100), with [01-1] along [01-3], in 75.7 Å² and 144 atoms; the film is strained by +4.5% and +4.5% in the plane and −5.5% along its normal", "values": {"valence_offset_eV": 0.79, "conduction_offset_eV": -0.18, "work_of_separation_J_per_m2": null, "shortest_distance_across_A": 2.4, "interface_dipole_eV": null, "alignment": "straddling (type I), with the lower conduction edge in InP and the higher valence edge in InP"}, "standard_errors": {"work_of_separation_J_per_m2": null, "valence_offset_eV": 0.33, "conduction_offset_eV": 0.33, "interface_dipole_eV": null, "shortest_distance_across_A": 0.01}, "definitions": {"valence_offset_eV": "The film's valence edge less the substrate's.", "conduction_offset_eV": "The film's conduction edge less the substrate's.", "work_of_separation_J_per_m2": "The energy to part the interface into two relaxed slabs, with the film still strained.", "shortest_distance_across_A": "The shortest distance between an atom of the substrate and one of the film.", "interface_dipole_eV": "How far joining raises the film's levels against the substrate's, from where a common vacuum level puts them.", "standard_errors": "Rough allowances for tied endings, a field in a slab, charge in r²SCAN's bands or a semimetal's gap on the k-mesh. They aren't statistical, and leave out the method's own error."}, "search": ["AgCl ends, before relaxing and in one cell of its face, in AgCl, AgCl at 2.8 Å", "InP(100) is made neutral by a partly filled outer plane, and ends, before relaxing and in 2 cells of its face, in In, P₂ at 1.5 Å, In₂ at 2.9 Å"], "other_endings": null, "bonding": "shortest distance across 2.40 Å (P–Ag, the film's atom first); contacts within 1.17 times their covalent radii and 0.7 Å of both atoms' shortest: P–Ag 6.6 per nm² at 2.40–2.73 Å, In–Cl 5.3 per nm² at 2.51–2.58 Å", "structure": {"cell_A": [[3.891, 7.781, 0.0], [-7.781, 3.891, 0.0], [0.0, 0.0, 56.0]], "symbols": "Ag Cl Ag Cl Ag Cl Ag Cl Ag Cl Ag Cl Ag Cl Ag Cl Ag Cl Ag Cl Ag Cl Ag Cl Ag Cl Ag Cl Ag Cl Ag Cl Ag Cl Ag Cl Ag Cl Ag Cl Ag Cl Ag Cl Ag Cl Ag Cl Ag Cl Ag Cl Ag Cl Ag Cl Ag Cl Ag Cl Ag Cl Ag Cl Ag Cl Ag Cl Ag Cl Ag Cl Ag Cl Ag Cl Ag Cl Ag Cl In P P In In P P In In P P In In P P In In P P In In P P In In P P In In P P In In P P In In P P In In P P In In P P In In P P In In P P In In P P In In P P In", "substrate_atoms": 80, "positions_from_the_learned_potential_A": [[-1.94, 5.86, 7.22], [-3.88, 3.92, 7.01], [-3.87, 3.91, 9.79], [-1.92, 5.86, 9.92], [-1.95, 5.84, 12.64], [-3.89, 3.89, 12.64], [-3.89, 3.89, 15.39], [-1.95, 5.84, 15.39], [-1.95, 5.84, 18.14], [-3.89, 3.89, 18.14], [-3.89, 3.89, 20.89], [-1.95, 5.84, 20.89], [-1.83, 5.9, 23.73], [-3.46, 3.72, 23.86], [-3.09, 3.8, 26.55], [-2.42, 6.47, 26.4], [-1.94, 9.75, 7.22], [-3.88, 7.81, 7.01], [-3.87, 7.8, 9.79], [-1.92, 9.75, 9.92], [-1.95, 9.73, 12.64], [-3.89, 7.78, 12.64], [-3.89, 7.78, 15.39], [-1.95, 9.73, 15.39], [-1.95, 9.73, 18.14], [-3.89, 7.78, 18.14], [-3.89, 7.78, 20.89], [-1.95, 9.73, 20.89], [-1.74, 9.83, 23.7], [-3.82, 7.98, 23.66], [-4.96, 7.23, 28.06], [-1.53, 10.02, 26.54], [-5.83, 5.86, 7.22], [0.01, 0.03, 7.01], [-7.76, 3.91, 9.79], [-5.81, 5.86, 9.92], [-5.84, 5.84, 12.64], [0.0, 0.0, 12.64], [0.0, 0.0, 15.39], [-5.84, 5.84, 15.39], [-5.84, 5.84, 18.14], [0.0, 0.0, 18.14], [0.0, 0.0, 20.89], [-5.84, 5.84, 20.89], [-5.51, 5.66, 23.43], [-3.81, 11.54, 23.54], [-4.11, 8.99, 26.1], [-5.65, 5.69, 25.93], [1.95, 5.86, 7.22], [0.01, 3.92, 7.01], [0.02, 3.91, 9.79], [1.97, 5.86, 9.92], [1.95, 5.84, 12.64], [0.0, 3.89, 12.64], [0.0, 3.89, 15.39], [1.95, 5.84, 15.39], [1.95, 5.84, 18.14], [0.0, 3.89, 18.14], [0.0, 3.89, 20.89], [1.95, 5.84, 20.89], [1.89, 5.84, 23.81], [0.05, 3.85, 23.54], [-0.41, 2.66, 26.0], [0.79, 4.96, 26.62], [-1.94, 1.97, 7.22], [0.01, 7.81, 7.01], [0.02, 7.8, 9.79], [-1.92, 1.97, 9.92], [-1.95, 1.95, 12.64], [0.0, 7.78, 12.64], [0.0, 7.78, 15.39], [-1.95, 1.95, 15.39], [-1.95, 1.95, 18.14], [0.0, 7.78, 18.14], [0.0, 7.78, 20.89], [-1.95, 1.95, 20.89], [-1.74, 1.73, 23.65], [0.06, 7.78, 23.7], [-2.98, 1.52, 28.12], [2.82, 8.0, 26.67], [0.82, 9.3, 48.99], [-1.31, 10.38, 48.84], [2.97, 8.24, 48.84], [1.8, 6.39, 47.37], [-0.15, 2.5, 47.37], [-5.99, 5.42, 45.96], [-4.04, 9.3, 45.96], [0.82, 9.31, 44.57], [-3.07, 11.25, 44.57], [-1.13, 10.28, 43.18], [2.76, 8.34, 43.18], [1.79, 6.39, 41.79], [-0.15, 2.5, 41.79], [-5.99, 5.42, 40.4], [-4.04, 9.31, 40.4], [0.82, 9.31, 39.01], [-3.07, 11.25, 39.01], [-1.13, 10.28, 37.62], [2.76, 8.34, 37.62], [1.79, 6.39, 36.23], [-0.15, 2.5, 36.23], [-5.99, 5.42, 34.84], [-4.04, 9.31, 34.84], [0.82, 9.31, 33.45], [-3.07, 11.25, 33.45], [-5.01, 2.51, 32.08], [2.76, 8.33, 32.06], [1.84, 6.35, 30.69], [-2.13, 8.35, 30.71], [-5.97, 5.44, 29.36], [-4.08, 9.18, 29.2], [-6.91, 3.46, 28.25], [-5.01, 7.36, 48.99], [0.64, 4.54, 48.84], [-2.87, 6.29, 48.84], [-4.04, 4.45, 47.37], [-2.1, 8.34, 47.37], [-0.15, 7.37, 45.96], [-2.1, 3.47, 45.96], [-5.02, 7.36, 44.57], [-1.13, 5.42, 44.57], [0.82, 4.44, 43.18], [-3.07, 6.39, 43.18], [-4.04, 4.44, 41.79], [-2.1, 8.34, 41.79], [-0.15, 7.36, 40.4], [-2.1, 3.47, 40.4], [-5.02, 7.36, 39.01], [-1.13, 5.42, 39.01], [0.82, 4.44, 37.62], [-3.07, 6.39, 37.62], [-4.04, 4.44, 36.23], [-2.1, 8.34, 36.23], [-0.15, 7.36, 34.84], [-2.1, 3.47, 34.84], [-5.02, 7.36, 33.45], [-1.13, 5.42, 33.45], [0.8, 4.42, 32.05], [-3.07, 6.39, 32.07], [-4.04, 4.45, 30.69], [-0.19, 2.49, 30.65], [-0.06, 7.54, 29.46], [-2.12, 3.57, 29.11], [-0.97, 5.63, 28.28]], "relaxed_positions_A": [[-1.94, 5.86, 7.22], [-3.88, 3.92, 7.01], [-3.87, 3.91, 9.79], [-1.92, 5.86, 9.92], [-1.95, 5.84, 12.64], [-3.89, 3.89, 12.64], [-3.89, 3.89, 15.39], [-1.95, 5.84, 15.39], [-1.95, 5.84, 18.14], [-3.89, 3.89, 18.14], [-3.89, 3.89, 20.89], [-1.95, 5.84, 20.89], [-1.84, 5.89, 23.72], [-3.48, 3.72, 23.89], [-3.1, 3.79, 26.56], [-2.41, 6.45, 26.37], [-1.94, 9.75, 7.22], [-3.88, 7.81, 7.01], [-3.87, 7.8, 9.79], [-1.92, 9.75, 9.92], [-1.95, 9.73, 12.64], [-3.89, 7.78, 12.64], [-3.89, 7.78, 15.39], [-1.95, 9.73, 15.39], [-1.95, 9.73, 18.14], [-3.89, 7.78, 18.14], [-3.89, 7.78, 20.89], [-1.95, 9.73, 20.89], [-1.75, 9.83, 23.7], [-3.82, 7.98, 23.65], [-4.96, 7.23, 28.09], [-1.57, 10.0, 26.5], [-5.83, 5.86, 7.22], [0.01, 0.03, 7.01], [-7.76, 3.91, 9.79], [-5.81, 5.86, 9.92], [-5.84, 5.84, 12.64], [0.0, 0.0, 12.64], [0.0, 0.0, 15.39], [-5.84, 5.84, 15.39], [-5.84, 5.84, 18.14], [0.0, 0.0, 18.14], [0.0, 0.0, 20.89], [-5.84, 5.84, 20.89], [-5.54, 5.69, 23.42], [-3.83, 11.54, 23.52], [-4.11, 8.93, 26.1], [-5.65, 5.68, 25.91], [1.95, 5.86, 7.22], [0.01, 3.92, 7.01], [0.02, 3.91, 9.79], [1.97, 5.86, 9.92], [1.95, 5.84, 12.64], [0.0, 3.89, 12.64], [0.0, 3.89, 15.39], [1.95, 5.84, 15.39], [1.95, 5.84, 18.14], [0.0, 3.89, 18.14], [0.0, 3.89, 20.89], [1.95, 5.84, 20.89], [1.91, 5.83, 23.79], [0.04, 3.86, 23.54], [-0.39, 2.67, 26.01], [0.8, 4.97, 26.6], [-1.94, 1.97, 7.22], [0.01, 7.81, 7.01], [0.02, 7.8, 9.79], [-1.92, 1.97, 9.92], [-1.95, 1.95, 12.64], [0.0, 7.78, 12.64], [0.0, 7.78, 15.39], [-1.95, 1.95, 15.39], [-1.95, 1.95, 18.14], [0.0, 7.78, 18.14], [0.0, 7.78, 20.89], [-1.95, 1.95, 20.89], [-1.75, 1.75, 23.66], [0.06, 7.77, 23.69], [-2.94, 1.52, 28.12], [2.81, 7.99, 26.63], [0.82, 9.3, 49.0], [-1.32, 10.37, 48.86], [2.96, 8.24, 48.86], [1.79, 6.39, 47.38], [-0.16, 2.5, 47.38], [-6.0, 5.42, 45.98], [-4.05, 9.3, 45.98], [0.81, 9.3, 44.59], [-3.08, 11.25, 44.59], [-1.14, 10.28, 43.2], [2.75, 8.33, 43.2], [1.78, 6.39, 41.81], [-0.16, 2.5, 41.81], [-6.0, 5.41, 40.42], [-4.05, 9.3, 40.42], [0.81, 9.3, 39.03], [-3.08, 11.25, 39.03], [-1.14, 10.28, 37.64], [2.75, 8.33, 37.64], [1.78, 6.39, 36.25], [-0.16, 2.5, 36.25], [-6.0, 5.41, 34.86], [-4.05, 9.3, 34.86], [0.81, 9.3, 33.47], [-3.08, 11.25, 33.47], [-5.02, 2.51, 32.08], [2.75, 8.33, 32.07], [1.84, 6.35, 30.68], [-2.14, 8.36, 30.7], [-5.99, 5.45, 29.34], [-4.07, 9.2, 29.18], [-6.92, 3.47, 28.2], [-5.02, 7.35, 49.0], [0.63, 4.54, 48.86], [-2.88, 6.29, 48.86], [-4.05, 4.44, 47.38], [-2.11, 8.33, 47.38], [-0.16, 7.36, 45.98], [-2.11, 3.47, 45.98], [-5.03, 7.36, 44.59], [-1.14, 5.41, 44.59], [0.81, 4.44, 43.2], [-3.08, 6.39, 43.2], [-4.05, 4.44, 41.81], [-2.11, 8.33, 41.81], [-0.16, 7.36, 40.42], [-2.11, 3.47, 40.42], [-5.03, 7.36, 39.03], [-1.14, 5.41, 39.03], [0.81, 4.44, 37.64], [-3.08, 6.39, 37.64], [-4.05, 4.44, 36.25], [-2.11, 8.33, 36.25], [-0.16, 7.36, 34.86], [-2.11, 3.47, 34.86], [-5.03, 7.36, 33.47], [-1.14, 5.41, 33.47], [0.8, 4.42, 32.05], [-3.08, 6.39, 32.07], [-4.05, 4.45, 30.68], [-0.2, 2.49, 30.64], [-0.05, 7.57, 29.45], [-2.12, 3.59, 29.09], [-0.96, 5.66, 28.26]], "largest_force_eV_per_A": 0.03}, "notes_on_the_results": {"warnings": ["InP's bare levels, and so the dipole, are those of its partly filled plane, and may be far from a real surface's. So may the line-up, where the crystals hardly bond.", "The joined cell has rearranged, moving an atom of Ag in AgCl by 2.8 Å, and another search could end elsewhere.", "The crystals have begun to react or mix, and the values include that. These atoms have lost at least half of their shortest bonds to their own crystal, and are bonded to the other: 1 Ag of AgCl (from Cl to P).", "Another arrangement ties with the reported one, so its values could have come first."], "why_null": "Values of other_endings, work_of_separation_J_per_m2, interface_dipole_eV, bare_ionisation_energy_eV and bare_electron_affinity_eV that aren't known to be sound are left out."}, "run_times": ["structure search with the learned potential PET-MAD and D3 (144 atoms): 354 s on 16 vCPUs (AMD EPYC).", "r²SCAN+rVV10 potentials and edges of a bulk crystal in our DFT code, 2 runs (2 atoms): 7 to 13 s each on 16 vCPUs (Intel Xeon).", "HSE06 band edges of a bulk crystal in our DFT code, 2 runs (2 atoms): 9 to 19 s each on 16 vCPUs (Intel Xeon).", "r²SCAN+rVV10 relaxation of a slab in our DFT code, 3 runs (64 to 144 atoms): 69 to 140 s each on 16 vCPUs (AMD EPYC, Intel Xeon).", "r²SCAN+rVV10 single point of a slab in our DFT code (144 atoms): 202 s on 60 vCPUs (AMD EPYC).", "r²SCAN+rVV10 single point of a slab in our DFT code, 2 runs (64 to 80 atoms): 48 to 153 s each on 16 vCPUs (AMD EPYC, Intel Xeon).", "structure search with the learned potential PET-MAD and D3 (144 atoms): 304 s on 16 vCPUs (Intel Xeon).", "r²SCAN+rVV10 single point of a slab in our DFT code, 3 runs (80 to 144 atoms): 88 to 301 s each on 16 vCPUs (AMD EPYC, Intel Xeon).", "r²SCAN+rVV10 single point of a slab in our DFT code, 2 runs (64 atoms): 62 to 76 s each on 8 vCPUs (AMD EPYC).", "potentials and band edges of a bulk crystal in our DFT code, in r²SCAN+rVV10, 2 runs (2 atoms): 4 s each on 16 vCPUs (Intel Xeon).", "r²SCAN+rVV10 relaxation of a slab in our DFT code (144 atoms): 177 s on 16 vCPUs (AMD EPYC).", "r²SCAN+rVV10 relaxation of a slab in our DFT code (64 atoms): 73 s on 8 vCPUs (AMD EPYC).", "energies of bare slabs, with their faces cut and relaxed, in the learned potential PET-MAD with D3 (64 atoms): 23 s on 4 vCPUs (AMD EPYC).", "HSE06 band edges of AgCl, at listed points and over the zone, in our DFT code (2 atoms): 8 s on 16 vCPUs (AMD EPYC).", "HSE06 band edges of InP, at listed points and over the zone, in our DFT code (2 atoms): 7 s on 16 vCPUs (AMD EPYC)."]}